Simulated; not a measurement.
{"formula": "Fe15Si", "space_group": "Pm-3m", "property": "orbital make-up of the electronic states", "method": {"name": "r²SCAN, with Löwdin's projections of the states", "program": "our DFT code", "known_error": "In our tests on 61 crystals, our DFT code and VASP agreed within 0.05 eV on a centre and 1 point on a share nine times in ten, but another choice of orbitals often changes a share by 10 to 60% of itself, and typically moves a centre by 0.1 eV, or by 0.3 for an early metal's d and 0.7 for a metal's p."}, "notes": ["Our DFT code projects the states on free atoms' orbitals, made orthogonal by Löwdin's method, and our own script averages over energy, so counts and shares are approximate.", "A shell's centre is the mean energy of the middle 80% of its filled states, over all its element's atoms, and its marks are the means around their 10% and 90% points. Its count includes its share of the bonds, so a formally empty shell has one too.", "Energies are from the Fermi level, and states are counted down to −12 eV, or −17 for Si 3p. A shell may have gaps between its marks, so its centre is a mean and needn't be a level. Weight in a distant band can pull a mark far out, and the centre too.", "Densities of states are of both spins, and are converged to about 5%, except beside narrow peaks and in dips. Those at the Fermi level are averaged over about 0.1 eV, so beside a steep edge they take in its tail.", "The rest of the states lies in shells that aren't named, such as most elements' outer s, or in no orbital, as between the atoms. Most metals' empty p shells aren't projected on, so their neighbours' counts and shares take in part of that weight.", "The remaining notes are on the crystal's structure and ground state.", "r²SCAN can give a metal moments that are too large, or that the real one lacks, and can choose the wrong order."], "values": {"filled_shells": {"Fe 3d": {"electrons_per_atom": 6.8, "centre_eV": -2.4, "lower_mark_eV": -4.5, "upper_mark_eV": -0.8}, "Si 3p": {"electrons_per_atom": 3.3, "centre_eV": -4.52, "lower_mark_eV": -6.8, "upper_mark_eV": -1.4}}, "states_at_the_fermi_level_per_eV_per_atom": 0.51, "mean_states_per_eV_per_atom_in_ranges_from_the_fermi_level": {"−1.5 to 0 eV": 1.32, "−0.3 to 0 eV": 0.6, "0 to 0.3 eV": 0.53, "0 to 1.5 eV": 0.5}, "shares_at_the_fermi_level_percent": {"Fe 3d": 83, "Si 3p": 3, "the rest": 14}, "states_at_the_fermi_level_per_eV_per_atom_of_its_element": {"Fe 3d": 0.45, "Si 3p": 0.22}}, "structure": {"cell": {"a": 5.711}, "sites": [["Fe", "1a", 0, 0, 0], ["Fe", "3c", 0, 0.5, 0.5], ["Fe", "3d", 0.5, 0, 0], ["Fe", "8g", 0.2501, 0.2501, 0.2501], ["Si", "1b", 0.5, 0.5, 0.5]], "relaxed_in": "r²SCAN", "starting_structure": "a guess, made by putting other elements into another crystal's structure, and relaxing or resizing it with learned potentials"}, "ground_state": {"method": "r²SCAN", "program": "our DFT code", "energy_above_hull_meV_per_atom": 0, "magnetic_order": "ferromagnetic"}, "notes_on_the_results": {"notes": ["Within 1.5 eV of the Fermi level the density of states, per eV and atom and averaged over about 0.1 eV, is highest (2.08) at the lower end of that range. Within 1.5 eV of the Fermi level it is lowest (0.36) at +0.80 eV."]}, "run_times": {"this_property": ["Our DFT code, r²SCAN single point with density of states (16 atoms, 6×6×6 k-mesh, 12×12×12 k-mesh for the density of states, spin-polarised): 42 s on 16 vCPUs (AMD EPYC)."]}}